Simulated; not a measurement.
{"property": "nucleation of a metal on a surface: a small cluster, flat against heaped", "metal": "Re", "atoms": 5, "substrate": "bare α-Al₂O₃(0001)", "series": ["Re clusters on bare α-Al₂O₃(0001), by the number of atoms", "Clusters of 5 atoms on bare α-Al₂O₃(0001), by the metal", "Clusters of 5 Re atoms, by the substrate"], "slab": "The slab was cut from the bulk crystal, with 4 Al–O₃–Al layers, of which the lowest is held. Its back is bare and relaxed. Its cell has 140 atoms.", "method": "Plane-wave PAW DFT, with a dipole correction, a 2×2 k-mesh and 0.03 eV of Gaussian smearing, from which the energies are extrapolated to none. r²SCAN+rVV10 (cutoff 570 eV) chose the structures. PBEsol (510 eV) and rev-vdW-DF2 (510 eV) relaxed those again wherever they give a value, with no wider search. All are on r²SCAN+rVV10's lattice. In the DFT code each final energy had a search for lower electronic states with collinear spins, which doesn't try every magnetic order. There is no spin–orbit, zero-point or thermal term, and no vibrations were calculated. The free atom is in each method's lowest state, which needn't be the real atom's.", "search": "The learned potentials PET-MAD-S v1.6.0 and PET-OMat-S v1.0.0 (with D3) and a third one relaxed 490 random, grown and altered starts, and any that split or came within 4.3 Å of its periodic image was dropped. r²SCAN+rVV10 at 450 eV on a 1×1 k-mesh shifted off Γ began to relax 23 of their low structures, and went on with 5, of which 3 had the full settings. A potential also chose some of the relaxations' steps, but every structure here ends on DFT's own forces (at most 0.06 eV/Å, or 0.08 in the other relaxed methods).", "definitions": "A cluster is heaped if an atom sits on top of others, or stands over 1.2 Å above one and clearly further from the slab, so an upright one counts. Any other is called flat, and can be tilted, puckered or even three-dimensional. Either may be a saddle. One under which a bond of the slab has parted counts apart, as reacted. Reactions, alloying and defects weren't searched for. But for their difference, the energies are of the lower of flat and heaped, and a positive binding is a gain.", "known_errors": "This method missed our own marks against measurements. In r²SCAN+rVV10, dimers' binding on metals had a median error of 47% (0.09 eV; always guessing the measured median gives 34%), too strong in 6 of 14, with the right sign in 10 of 11 changes over 0.1 eV. Lone atoms' binding, nearly all on metals, had a median error of 26% (0.53 eV; always guessing the measured median gives 15%), too strong in 21 of 26, with the right sign in 48 of 62 changes over 0.1 eV. Whether the flat cluster of six is the lower gave the observed wetting in 50 of 59 pairs, and wrongly said 'wets' in 9 and 'does not wet' in 0, while guessing that metals alone are wetted gets 50. No nitride, silica or passivated face was among these. A search of twice the effort from another seed, on 25 random pairs of this sort, ended over 0.1 eV lower for 8 of 129 structures and as much higher for 1 (by at most 1.2 eV, or 11% of that one's binding against free atoms). It found 6 forms that the first hadn't, and missed 3. With a denser mesh (and a metal one layer thicker) or a wider sheet, the binding per atom of 12 clusters of four against free atoms moved by at most 0.09 eV (2%). Heaped less flat moved by at most 0.11 eV (10% of its mean size), but for one case whose new search missed the lowest heap, by 2.0 eV.", "doubts": ["Some of these results are doubtful; see the notes after them."], "note": "Its flat form's atoms differ in height by 1.5 Å, so that form isn't a level layer.", "energies_eV": {"heaped less flat, for the whole cluster (positive if flat is lower)": {"r²SCAN+rVV10": -0.27, "PBEsol": -0.7, "rev-vdW-DF2": -0.63}, "binding per atom, against lone adatoms": {"r²SCAN+rVV10": 3.12, "PBEsol": 4.14, "rev-vdW-DF2": 3.8}, "binding of the last atom, against a lone adatom": {"r²SCAN+rVV10": 4.2, "PBEsol": 5.57, "rev-vdW-DF2": 4.95}, "energy per atom over the bulk metal": {"r²SCAN+rVV10": 3.15, "PBEsol": 3.16, "rev-vdW-DF2": 2.97}, "binding per atom, against free atoms": {"r²SCAN+rVV10": 4.81, "PBEsol": 5.62, "rev-vdW-DF2": 5.11}, "binding against two clusters, of 3 and 2 atoms": {"r²SCAN+rVV10": 4.43, "PBEsol": 5.3, "rev-vdW-DF2": 4.87}}, "agreement_on_the_sign": {"heaped less flat, for the whole cluster (positive if flat is lower)": "all 3 methods agree", "binding per atom, against lone adatoms": "all 3 methods agree"}, "structures_in_r²SCAN+rVV10": {"surface_cell_ang": [[12.58, 0.0], [-6.29, 10.89]], "flat": {"shape": "three-dimensional", "raised_atoms": 0, "distances_between_neighbours_ang": [2.23, 2.31, 2.36, 2.4, 2.46, 2.53, 2.67], "each_atom's_nearest_in_the_slab_ang": ["O 2.04", "Al 2.63", "Al 2.67", "Al 2.88, O 3.15", "O 2.11, O 2.26, O 2.30"], "heights_over_the_clean_slab's_highest_atom_but_H_ang": [1.57, 2.86, 2.96, 2.78, 1.49], "largest_move_of_a_slab_atom_but_H_ang": 0.54, "bader_charge_e": -0.11, "atoms'_Hirshfeld_moments_muB": [0.8, 0.2, 0.6, 0.7, -1.2], "moment_of_the_cell_muB": 1.0, "highest_filled_and_lowest_empty_level_on_the_mesh_from_the_vacuum_eV": [-4.47, -3.74], "binding_within_the_cluster_lifted_off_and_frozen_eV": 15.39, "binding_of_that_frozen_cluster_to_the_slab_eV": 8.42, "distance_to_its_periodic_image_ang": 8.9, "atoms_from_its_middle_ang": ["Re 1.89 0.98 -0.76", "Re 0.83 -0.69 0.53", "Re -1.79 -0.20 0.63", "Re 0.02 1.56 0.45", "Re -0.96 -1.65 -0.84"], "nearest_slab_atoms_ang": ["O 1.45 0.16 -2.58", "O -1.24 -0.48 -2.58", "O -2.08 -2.84 -2.40", "O 0.41 -2.42 -2.52", "O 2.28 2.57 -2.47", "Al 1.76 -1.51 -1.80", "O 3.93 0.62 -2.43", "Al -2.77 0.20 -1.82", "Al 0.71 3.18 -1.82", "Al -0.97 -1.91 -3.82", "Al 2.59 1.15 -3.78", "O -0.48 2.17 -2.59", "Al -0.10 0.67 -3.44"]}, "heaped": {"shape": "three-dimensional", "raised_atoms": 1, "distances_between_neighbours_ang": [2.28, 2.28, 2.3, 2.38, 2.39, 2.51, 2.62, 2.69, 3.12], "each_atom's_nearest_in_the_slab_ang": ["Al 2.61", "O 2.10, O 2.14, O 2.14", "Al 3.85", "Al 2.67", "O 2.23"], "heights_over_the_clean_slab's_highest_atom_but_H_ang": [2.85, 1.31, 3.54, 3.06, 2.02], "largest_move_of_a_slab_atom_but_H_ang": 0.53, "bader_charge_e": -0.02, "atoms'_Hirshfeld_moments_muB": [-0.1, 0.0, 0.2, 0.8, -0.1], "moment_of_the_cell_muB": 1.0, "highest_filled_and_lowest_empty_level_on_the_mesh_from_the_vacuum_eV": [-4.05, -3.35], "binding_within_the_cluster_lifted_off_and_frozen_eV": 16.66, "binding_of_that_frozen_cluster_to_the_slab_eV": 7.42, "distance_to_its_periodic_image_ang": 9.6, "atoms_from_its_middle_ang": ["Re -1.17 1.09 0.30", "Re -0.47 -0.77 -1.25", "Re -0.78 -1.16 0.98", "Re 1.47 -0.56 0.51", "Re 0.95 1.40 -0.54"], "nearest_slab_atoms_ang": ["O -1.57 -1.74 -2.75", "O 0.88 -1.28 -2.83", "O -0.83 0.61 -2.85", "O 1.85 1.30 -2.57", "Al -2.34 1.28 -2.03", "Al 2.24 -0.41 -2.04", "Al -1.33 -3.38 -2.12", "Al -0.48 -0.80 -4.14", "O 0.04 3.25 -2.67", "Al 0.38 1.75 -3.61"]}}, "lone_adatom": {"binding_against_the_free_atom_eV": {"r²SCAN+rVV10": 1.7, "PBEsol": 1.48, "rev-vdW-DF2": 1.31}, "in_r²SCAN+rVV10": {"each_atom's_nearest_in_the_slab_ang": ["O 2.30, O 2.44, Al 2.59"], "heights_over_the_clean_slab's_highest_atom_but_H_ang": [1.81], "largest_move_of_a_slab_atom_but_H_ang": 0.43, "bader_charge_e": 0.05, "atoms'_Hirshfeld_moments_muB": [4.7], "moment_of_the_cell_muB": 5.0, "highest_filled_and_lowest_empty_level_on_the_mesh_from_the_vacuum_eV": [-4.76, -2.56]}}, "free_atom's_unpaired_electrons": {"r²SCAN+rVV10": 5.0, "PBEsol": 5.0, "rev-vdW-DF2": 5.0, "HSE06+D3(BJ)": 5.0}, "bulk_metal_cohesive_energy_eV": {"r²SCAN+rVV10": 7.96, "PBEsol": 8.79, "rev-vdW-DF2": 8.08}, "clean_slab_in_r²SCAN+rVV10": {"band_edges_from_the_vacuum_on_a_3x3_mesh_through_Gamma_eV": [-6.64, -1.28]}, "other_runs": "Those of the lone adatom, the clean slab and the other references are in this pair's record of two atoms, and each smaller cluster's in its own.", "notes_on_the_results": {"doubts": ["The program questioned the state or energy of the flat cluster of 4 in HSE06+D3(BJ) (dispersion_reference_change)."]}, "run_times": ["relaxations with a learned potential, and not DFT, 5 runs (145 atoms): 1 to 21 s each on one shared H100.", "search for a cluster's structures on the learned potential PET-MAD-S v1.6.0 (145 atoms): 967 s on 8 vCPUs (AMD EPYC).", "search for a cluster's structures on the learned potential PET-OMat-S v1.0.0 (145 atoms): 938 s on 8 vCPUs (AMD EPYC).", "r²SCAN+rVV10 points of a first look at a cluster, in the DFT code, 13 runs (145 atoms): 367 to 1,364 s each on 8 vCPUs (AMD EPYC, AMD EPYC 9755, Intel Xeon).", "r²SCAN+rVV10 points of a first look at a cluster (first steps chosen on PET-OMat-S v1.0.0, corrected to them), in the DFT code, 3 runs (145 atoms): 274 to 684 s each on 8 vCPUs (AMD EPYC, AMD EPYC 9755, Intel Xeon).", "r²SCAN+rVV10 points of a first look at a cluster (first steps chosen on PET-MAD-S v1.6.0, corrected to them), in the DFT code, 7 runs (145 atoms): 435 to 1,332 s each on 8 vCPUs (AMD EPYC, Intel Xeon).", "r²SCAN+rVV10 points that relax a cluster, in the DFT code, 3 runs (145 atoms): 267 to 504 s each on 8 vCPUs (AMD EPYC, AMD EPYC 9755).", "r²SCAN+rVV10 points that relax a cluster (first steps chosen on PET-OMat-S v1.0.0, corrected to them), in the DFT code, 2 runs (145 atoms): 409 to 948 s each on 8 vCPUs (AMD EPYC 9755, Intel Xeon).", "r²SCAN+rVV10 points that relax a cluster, with the search for lower states, in the DFT code, 3 runs (145 atoms): 579 to 1,928 s each on 16 vCPUs (AMD EPYC, Intel Xeon).", "PBEsol points that relax a cluster, with the search for lower states, in the DFT code, 2 runs (145 atoms): 301 to 1,639 s each on 16 vCPUs (AMD EPYC, Intel Xeon).", "rev-vdW-DF2 points that relax a cluster, with the search for lower states, in the DFT code, 2 runs (145 atoms): 349 to 1,212 s each on 16 vCPUs (AMD EPYC 9755, Intel Xeon 6975P-C).", "r²SCAN+rVV10 single points of a cluster lifted off its slab, with the search for lower states, in the DFT code, 2 runs (5 atoms): 231 to 296 s each on 8 vCPUs (AMD EPYC)."]}